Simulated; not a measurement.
{"material": "F-43m GaP(110) on R-3 Y₆WO₁₂(01-12)", "family": "junctions of semiconductors and insulators", "design": {"substrate": "Y6WO12", "film": "GaP", "fit": 1}, "method": "One abrupt interface between two stoichiometric slabs in vacuum, at 0 K, with the film strained to the substrate. Indices are on the axes of each space group's standard setting. Each crystal was relaxed beforehand in r²SCAN+rVV10 in VASP. The learned potential PET-MAD ranked its faces and endings, and with D3 chose the arrangement, and but for magnetic metals and some other magnets set the film's thinning and inner displacements and each slab's far face, which DFT holds as they are. r²SCAN+rVV10 in our DFT code (PAW, 480 eV, dipole correction) relaxed up to 6 Å on each side of the interface, and the same atoms of each slab alone, for up to three pairs of endings. The values are those of the pair with the highest work of separation less the cost of its two cuts, which is the potential's less what the bare slabs gain in DFT. Band edges are those of the unstrained bulk crystals in HSE06, plus any spin–orbit shift from r²SCAN in VASP, lined up by the atoms' potentials in each slab's middle, and followed to the interface along any field there.", "check_against_measurements": {"summary": "The valence offsets were compared with published measurements on 103 pairs, whatever face was measured, and the conduction offsets on 40, many of them derived from measured gaps. They were 0.91 and 0.93 eV off (root mean square). Half of the valence offsets were within 0.38 eV, but 19 missed by over 1 eV, and the worst by 3.9 eV. Sorted afterwards, those with a face that is said to be made neutral by a partly filled plane, or with a warning of a field, did no better than predicting no change, and those with a gap of over 6 eV were about 1.2 eV off. The work and the dipole are unchecked. About a fifth of the library was added after this comparison: most of its magnets, ordered alloys and semimetals, every crystal of over 24 atoms, and those with Pr, Nd or a noble gas.", "properties": {"valence offset": {"bar": "missed, with a mean error in a change of 0.92 eV, against a bar of 0.35 and 1.76 for predicting no change", "least_change_taken_as_resolved": "0.95 eV"}, "conduction offset": {"bar": "missed, with a mean error in a change of 0.70 eV, against a bar of 0.35 and 1.42 for predicting no change", "least_change_taken_as_resolved": "0.95 eV"}}}, "known_limit": "Our DFT code often warns that a k-mesh, which is shifted off Γ, lacks the crystal's symmetry. For 107 bulk crystals with that warning, the HSE06 gaps were within 0.1 eV of VASP's. Its effect on the slabs is untested.", "warnings": ["Nothing tests how far the two crystals would react in time, or whether this interface could be grown. Other faces, endings or oxygen contents can give very different values."], "substrate": {"formula": "Y6WO12", "space_group": "R-3", "lattice_lengths_A": [9.737, 9.737, 9.293], "face": "(01-12)", "cells_in_the_ending": 1, "outer_planes_before_relaxing": "Y, O₂ at 0.7 Å, YO₂ at 1.2 Å, YO₂ at 2.0 Å", "on_the_relaxed_bare_face": "each element's outermost atom lies at a depth of 0.0 Å for Y, 0.2 Å for O and 1.9 Å for W", "hse06_gap_eV": 4.42, "r2scan_rvv10_gap_without_spin_orbit_coupling_eV": 3.46, "spin_orbit_coupling_included": true, "bare_ionisation_energy_eV": 5.19, "bare_electron_affinity_eV": 0.77}, "film": {"formula": "GaP", "space_group": "F-43m", "lattice_lengths_A": [5.434, 5.434, 5.434], "face": "(110)", "cells_in_the_ending": 1, "outer_planes_before_relaxing": "GaP, GaP at 1.9 Å", "on_the_relaxed_bare_face": "each element's outermost atom lies at a depth of 0.0 Å for P and 0.6 Å for Ga", "note": "The lattice lengths are the unstrained crystal's, and the bare levels the strained film's.", "hse06_gap_eV": 2.21, "r2scan_rvv10_gap_without_spin_orbit_coupling_eV": 1.79, "spin_orbit_coupling_included": true, "bare_ionisation_energy_eV": 5.74, "bare_electron_affinity_eV": 3.52}, "fit": "3 cells of GaP(110) on 1 of Y₆WO₁₂(01-12), with [1-1-2] along [01-1-1], in 62.5 Å² and 155 atoms; the film is strained by +3.4% and −3.6% in the plane and +0.4% along its normal", "values": {"valence_offset_eV": 1.84, "conduction_offset_eV": -0.37, "work_of_separation_J_per_m2": 1.27, "shortest_distance_across_A": 1.88, "interface_dipole_eV": 2.38, "alignment": "straddling (type I), with the lower conduction edge in GaP and the higher valence edge in GaP"}, "standard_errors": {}, "definitions": {"valence_offset_eV": "The film's valence edge less the substrate's.", "conduction_offset_eV": "The film's conduction edge less the substrate's.", "work_of_separation_J_per_m2": "The energy to part the interface into two relaxed slabs, with the film still strained.", "shortest_distance_across_A": "The shortest distance between an atom of the substrate and one of the film.", "interface_dipole_eV": "How far joining raises the film's levels against the substrate's, from where a common vacuum level puts them."}, "search": ["the learned potential PET-MAD, with D3's dispersion, relaxed 64 placings of 2 pairs of endings, and has a work of separation of 1.31 J/m² for this one", "Y₆WO₁₂ ends, before relaxing and in one cell of its face, in Y, O₂ at 0.7 Å, YO₂ at 1.2 Å, YO₂ at 2.0 Å", "GaP ends, before relaxing and in one cell of its face, in GaP, GaP at 1.9 Å"], "other_endings": ["in the same DFT with Y₆WO₁₂ ending in O, Y at 0.6 Å, O at 1.0 Å, YO₂ at 1.5 Å (the cut goes through a plane of YO₂, and leaves it partly filled, with O), which ranks 0.13 J/m² behind: valence offset +2.88 eV, conduction offset +0.67 eV, dipole +1.40 eV and work of separation 0.97 J/m², with a bare ionisation energy of 7.21 eV for Y₆WO₁₂ and Ga–O nearest across (its joined cell's furthest atom, of Ga, moved 0.44 Å)"], "bonding": "shortest distance across 1.88 Å (Ga–O, the film's atom first); contacts within 1.17 times their covalent radii and 0.7 Å of both atoms' shortest: Ga–O 3.2 per nm² at 1.88–1.92 Å, P–Y 6.4 per nm² at 2.75–3.43 Å, Ga–Y 1.6 per nm² at 3.24 Å", "structure": {"cell_A": [[6.418, 0.0, 0.0], [0.0, 9.737, 0.0], [0.0, 0.0, 53.76]], "symbols": "Y O O O Y O Y O O W O O Y O Y O O O Y Y O O O Y O Y O O W O O Y O Y O O O Y Y O O O Y O Y O O W O O Y O Y O O O Y Y O O O Y O Y O O W O O Y O Y O O O Y Y O O O Y O Y O O W O O Y O Y O O O Y Ga P Ga P Ga P Ga P Ga P Ga P Ga P Ga P Ga P Ga P Ga P Ga P Ga P Ga P Ga P Ga P Ga P Ga P Ga P Ga P Ga P Ga P Ga P Ga P Ga P Ga P Ga P Ga P Ga P Ga P", "substrate_atoms": 95, "positions_from_the_learned_potential_A": [[4.76, 5.49, 7.27], [5.14, 3.49, 7.52], [2.3, 8.45, 7.92], [2.61, 1.57, 8.21], [0.39, 2.4, 8.48], [6.06, 6.76, 8.14], [1.55, 6.46, 9.08], [4.45, 9.33, 9.35], [3.64, 5.61, 9.01], [2.59, 9.69, 9.2], [1.45, 4.05, 9.29], [0.8, 0.46, 9.66], [3.52, 3.22, 9.58], [5.58, 2.84, 10.21], [4.77, 7.24, 10.23], [2.4, 8.08, 10.45], [3.18, 1.25, 10.8], [0.28, 6.13, 10.83], [5.46, 0.8, 11.17], [0.58, 4.06, 11.51], [5.74, 8.45, 11.78], [2.95, 3.86, 11.8], [3.77, 6.45, 12.27], [1.26, 7.48, 12.35], [0.52, 2.07, 12.44], [2.53, 1.45, 13.04], [5.38, 4.35, 13.18], [4.63, 0.78, 13.25], [3.52, 4.87, 13.35], [2.41, 8.96, 13.44], [1.66, 5.38, 13.52], [4.51, 8.29, 13.66], [0.1, 7.72, 14.29], [5.77, 2.28, 14.35], [3.3, 3.27, 14.42], [4.08, 5.95, 14.85], [1.27, 1.24, 14.94], [0.04, 5.7, 15.21], [1.55, 8.91, 15.56], [0.31, 3.63, 15.83], [3.92, 8.66, 15.92], [4.7, 1.6, 16.34], [2.23, 2.59, 16.42], [1.49, 6.89, 16.48], [3.49, 6.32, 17.11], [6.34, 9.22, 17.25], [5.6, 5.65, 17.32], [4.48, 0.0, 17.42], [3.37, 4.09, 17.51], [2.63, 0.51, 17.59], [5.48, 3.42, 17.73], [1.06, 2.85, 18.36], [0.32, 7.15, 18.42], [4.27, 8.14, 18.49], [5.05, 1.08, 18.92], [2.24, 6.11, 19.01], [1.01, 0.83, 19.28], [2.51, 4.04, 19.63], [1.28, 8.49, 19.89], [4.89, 3.79, 19.98], [5.67, 6.46, 20.41], [3.2, 7.46, 20.49], [2.46, 2.02, 20.54], [4.46, 1.45, 21.18], [0.89, 4.35, 21.32], [0.14, 0.78, 21.39], [5.45, 4.87, 21.49], [4.34, 8.96, 21.58], [3.59, 5.38, 21.66], [0.03, 8.29, 21.79], [2.03, 7.68, 22.4], [1.27, 2.28, 22.5], [5.21, 3.29, 22.59], [6.03, 5.91, 23.01], [3.21, 1.3, 23.06], [1.98, 5.7, 23.35], [3.48, 8.94, 23.64], [2.21, 3.62, 24.04], [5.78, 8.52, 24.0], [0.17, 1.71, 24.56], [4.12, 2.53, 24.65], [3.39, 6.92, 24.65], [5.45, 6.47, 25.24], [1.72, 9.27, 25.07], [1.13, 5.71, 25.52], [6.34, 9.71, 25.48], [5.22, 4.21, 25.77], [4.5, 0.42, 25.43], [0.95, 3.43, 25.85], [2.86, 2.98, 26.7], [2.13, 7.44, 26.39], [6.35, 8.12, 26.52], [0.23, 0.87, 27.12], [4.16, 6.47, 27.27], [4.12, 4.33, 27.59], [2.55, 0.71, 45.89], [0.55, 9.45, 46.49], [6.06, 0.47, 44.42], [3.9, 9.37, 44.33], [2.85, 0.5, 42.4], [0.68, 9.38, 42.44], [6.07, 0.48, 40.5], [3.9, 9.37, 40.5], [2.86, 0.48, 38.57], [0.69, 9.37, 38.57], [6.07, 0.48, 36.64], [3.9, 9.37, 36.64], [2.86, 0.48, 34.71], [0.69, 9.37, 34.71], [6.07, 0.44, 32.73], [3.88, 9.38, 32.76], [2.86, 0.38, 30.74], [0.65, 9.37, 30.73], [5.89, 0.53, 28.81], [3.71, 9.43, 28.69], [4.69, 3.95, 45.89], [2.69, 2.96, 46.49], [1.78, 3.72, 44.42], [6.04, 2.87, 44.33], [4.99, 3.74, 42.4], [2.82, 2.89, 42.44], [1.79, 3.73, 40.5], [6.04, 2.88, 40.5], [5.0, 3.73, 38.57], [2.83, 2.88, 38.57], [1.79, 3.73, 36.64], [6.04, 2.88, 36.64], [5.0, 3.73, 34.71], [2.83, 2.88, 34.71], [1.79, 3.74, 32.82], [6.06, 2.85, 32.83], [5.01, 3.77, 30.97], [2.89, 2.81, 30.93], [1.52, 3.9, 29.48], [5.99, 2.9, 29.03], [0.41, 7.2, 45.89], [4.83, 6.21, 46.49], [3.92, 6.97, 44.42], [1.76, 6.12, 44.33], [0.71, 6.99, 42.4], [4.96, 6.14, 42.44], [3.93, 6.98, 40.5], [1.76, 6.13, 40.5], [0.72, 6.98, 38.57], [4.97, 6.13, 38.57], [3.93, 6.98, 36.64], [1.76, 6.13, 36.64], [0.72, 6.98, 34.71], [4.97, 6.13, 34.71], [3.92, 7.0, 32.8], [1.76, 6.13, 32.79], [0.71, 7.0, 30.87], [4.97, 6.14, 30.88], [3.89, 7.16, 29.04], [1.71, 6.11, 28.95]], "relaxed_positions_A": [[4.76, 5.49, 7.27], [5.14, 3.49, 7.52], [2.3, 8.45, 7.92], [2.61, 1.57, 8.21], [0.39, 2.4, 8.48], [6.06, 6.76, 8.14], [1.55, 6.46, 9.08], [4.45, 9.33, 9.35], [3.64, 5.61, 9.01], [2.59, 9.69, 9.2], [1.45, 4.05, 9.29], [0.8, 0.46, 9.66], [3.52, 3.22, 9.58], [5.58, 2.84, 10.21], [4.77, 7.24, 10.23], [2.4, 8.08, 10.45], [3.18, 1.25, 10.8], [0.28, 6.13, 10.83], [5.46, 0.8, 11.17], [0.58, 4.06, 11.51], [5.74, 8.45, 11.78], [2.95, 3.86, 11.8], [3.77, 6.45, 12.27], [1.26, 7.48, 12.35], [0.52, 2.07, 12.44], [2.53, 1.45, 13.04], [5.38, 4.35, 13.18], [4.63, 0.78, 13.25], [3.52, 4.87, 13.35], [2.41, 8.96, 13.44], [1.66, 5.38, 13.52], [4.51, 8.29, 13.66], [0.1, 7.72, 14.29], [5.77, 2.28, 14.35], [3.3, 3.27, 14.42], [4.08, 5.95, 14.85], [1.27, 1.24, 14.94], [0.04, 5.7, 15.21], [1.55, 8.91, 15.56], [0.31, 3.63, 15.83], [3.92, 8.66, 15.92], [4.7, 1.6, 16.34], [2.23, 2.59, 16.42], [1.49, 6.89, 16.48], [3.49, 6.32, 17.11], [6.34, 9.22, 17.25], [5.6, 5.65, 17.32], [4.48, 0.0, 17.42], [3.37, 4.09, 17.51], [2.63, 0.51, 17.59], [5.48, 3.42, 17.73], [1.06, 2.85, 18.36], [0.32, 7.15, 18.42], [4.27, 8.14, 18.49], [5.05, 1.08, 18.92], [2.24, 6.11, 19.01], [1.01, 0.83, 19.28], [2.51, 4.04, 19.63], [1.28, 8.49, 19.89], [4.89, 3.79, 19.98], [5.67, 6.46, 20.41], [3.2, 7.46, 20.49], [2.46, 2.02, 20.54], [4.46, 1.45, 21.18], [0.89, 4.35, 21.32], [0.14, 0.78, 21.39], [5.45, 4.87, 21.49], [4.34, 8.96, 21.58], [3.59, 5.38, 21.66], [0.03, 8.29, 21.79], [2.03, 7.68, 22.4], [1.27, 2.28, 22.49], [5.22, 3.29, 22.58], [6.03, 5.92, 23.01], [3.21, 1.31, 23.05], [1.98, 5.7, 23.34], [3.48, 8.95, 23.64], [2.21, 3.62, 24.04], [5.78, 8.52, 24.0], [0.17, 1.72, 24.56], [4.12, 2.53, 24.65], [3.39, 6.92, 24.64], [5.45, 6.47, 25.25], [1.72, 9.27, 25.05], [1.13, 5.72, 25.5], [6.34, 9.71, 25.48], [5.22, 4.21, 25.77], [4.5, 0.43, 25.44], [0.95, 3.44, 25.83], [2.85, 3.0, 26.7], [2.14, 7.44, 26.38], [6.36, 8.12, 26.52], [0.25, 0.85, 27.12], [4.16, 6.48, 27.26], [4.13, 4.33, 27.59], [2.54, 0.7, 45.91], [0.54, 9.45, 46.51], [6.06, 0.47, 44.44], [3.89, 9.36, 44.35], [2.84, 0.49, 42.42], [0.67, 9.38, 42.46], [6.06, 0.48, 40.52], [3.9, 9.37, 40.52], [2.85, 0.48, 38.59], [0.69, 9.37, 38.59], [6.06, 0.48, 36.66], [3.9, 9.37, 36.66], [2.85, 0.48, 34.73], [0.69, 9.37, 34.73], [6.07, 0.44, 32.74], [3.87, 9.38, 32.77], [2.87, 0.37, 30.74], [0.65, 9.37, 30.74], [5.9, 0.53, 28.81], [3.71, 9.44, 28.68], [4.68, 3.95, 45.91], [2.68, 2.96, 46.51], [1.78, 3.71, 44.44], [6.03, 2.87, 44.35], [4.98, 3.74, 42.42], [2.81, 2.89, 42.46], [1.78, 3.72, 40.52], [6.04, 2.87, 40.52], [4.99, 3.72, 38.59], [2.83, 2.87, 38.59], [1.78, 3.72, 36.66], [6.04, 2.87, 36.66], [4.99, 3.72, 34.73], [2.83, 2.87, 34.73], [1.79, 3.74, 32.83], [6.06, 2.85, 32.84], [5.01, 3.77, 30.98], [2.89, 2.8, 30.94], [1.53, 3.89, 29.47], [5.99, 2.9, 29.03], [0.4, 7.19, 45.91], [4.82, 6.2, 46.51], [3.92, 6.96, 44.44], [1.75, 6.11, 44.35], [0.7, 6.98, 42.42], [4.95, 6.13, 42.46], [3.92, 6.97, 40.52], [1.76, 6.12, 40.52], [0.71, 6.97, 38.59], [4.97, 6.12, 38.59], [3.92, 6.97, 36.66], [1.76, 6.12, 36.66], [0.71, 6.97, 34.73], [4.97, 6.12, 34.73], [3.91, 6.99, 32.81], [1.75, 6.13, 32.81], [0.7, 6.99, 30.88], [4.96, 6.14, 30.88], [3.87, 7.15, 29.04], [1.68, 6.12, 28.95]], "largest_force_eV_per_A": 0.017}, "run_times": ["structure search with the learned potential PET-MAD and D3 (155 atoms): 513 s on 16 vCPUs (AMD EPYC).", "r²SCAN+rVV10 potentials and edges of a bulk crystal in our DFT code, 2 runs (2 to 19 atoms): 3 to 6 s each on 16 vCPUs (AMD EPYC, Intel Xeon).", "HSE06 band edges of a bulk crystal in our DFT code (19 atoms): 8 s on 60 vCPUs (AMD EPYC).", "HSE06 band edges of a bulk crystal in our DFT code (2 atoms): 8 s on 16 vCPUs (Intel Xeon).", "r²SCAN+rVV10 relaxation of a slab in our DFT code, 5 runs (60 to 155 atoms): 67 to 625 s each on 16 vCPUs (AMD EPYC, Intel Xeon).", "r²SCAN+rVV10 single point of a slab in our DFT code, 5 runs (60 to 155 atoms): 44 to 126 s each on 16 vCPUs (AMD EPYC)."]}